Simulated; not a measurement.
{"material": "Cmcm Al₂TiO₅(010) on P-3m1 SnS₂(0001)", "family": "junctions of semiconductors and insulators", "design": {"substrate": "SnS2", "film": "Al2TiO5", "fit": 1}, "method": "One abrupt interface between two stoichiometric slabs in vacuum, at 0 K, with the film strained to the substrate. Indices are on the axes of each space group's standard setting. Each crystal was relaxed beforehand in r²SCAN+rVV10 in VASP. The learned potential PET-MAD ranked its faces and endings, and with D3 chose the arrangement, and but for magnetic metals and some other magnets set the film's thinning and inner displacements and each slab's far face, which DFT holds as they are. r²SCAN+rVV10 in our DFT code (PAW, 480 eV, dipole correction) relaxed up to 6 Å on each side of the interface, and the same atoms of each slab alone, for up to three pairs of endings. The values are those of the pair with the highest work of separation less the cost of its two cuts, which is the potential's less what the bare slabs gain in DFT. Band edges are those of the unstrained bulk crystals in HSE06, plus any spin–orbit shift from r²SCAN in VASP, lined up by the atoms' potentials in each slab's middle, and followed to the interface along any field there.", "check_against_measurements": {"summary": "The valence offsets were compared with published measurements on 103 pairs, whatever face was measured, and the conduction offsets on 40, many of them derived from measured gaps. They were 0.91 and 0.93 eV off (root mean square). Half of the valence offsets were within 0.38 eV, but 19 missed by over 1 eV, and the worst by 3.9 eV. Sorted afterwards, those with a face that is said to be made neutral by a partly filled plane, or with a warning of a field, did no better than predicting no change, and those with a gap of over 6 eV were about 1.2 eV off. The work and the dipole are unchecked. About a fifth of the library was added after this comparison: most of its magnets, ordered alloys and semimetals, every crystal of over 24 atoms, and those with Pr, Nd or a noble gas.", "properties": {"valence offset": {"bar": "missed, with a mean error in a change of 0.92 eV, against a bar of 0.35 and 1.76 for predicting no change", "least_change_taken_as_resolved": "0.95 eV"}, "conduction offset": {"bar": "missed, with a mean error in a change of 0.70 eV, against a bar of 0.35 and 1.42 for predicting no change", "least_change_taken_as_resolved": "0.95 eV"}}}, "known_limit": "Our DFT code often warns that a k-mesh, which is shifted off Γ, lacks the crystal's symmetry. For 107 bulk crystals with that warning, the HSE06 gaps were within 0.1 eV of VASP's. Its effect on the slabs is untested.", "warnings": ["Nothing tests how far the two crystals would react in time, or whether this interface could be grown. Other faces, endings or oxygen contents can give very different values."], "substrate": {"formula": "SnS2", "space_group": "P-3m1", "lattice_lengths_A": [3.664, 3.664, 5.928], "face": "(0001)", "cells_in_the_ending": 1, "outer_planes_before_relaxing": "S, Sn at 1.5 Å, S at 2.9 Å", "on_the_relaxed_bare_face": "each element's outermost atom lies at a depth of 0.0 Å for S and 1.5 Å for Sn", "hse06_gap_eV": 2.28, "r2scan_rvv10_gap_without_spin_orbit_coupling_eV": 1.69, "spin_orbit_coupling_included": true, "bare_ionisation_energy_eV": 7.31, "bare_electron_affinity_eV": 5.03}, "film": {"formula": "Al2TiO5", "space_group": "Cmcm", "lattice_lengths_A": [3.59, 9.327, 9.641], "face": "(010)", "cells_in_the_ending": 1, "outer_planes_before_relaxing": "O₂, Al₂ at 0.9 Å, TiO₂ at 1.3 Å, O₂ at 1.9 Å", "on_the_relaxed_bare_face": "each element's outermost atom lies at a depth of 0.0 Å for O, 1.0 Å for Ti and 1.1 Å for Al", "note": "The lattice lengths are the unstrained crystal's, and the bare levels the strained film's.", "hse06_gap_eV": 4.72, "r2scan_rvv10_gap_without_spin_orbit_coupling_eV": 3.43, "spin_orbit_coupling_included": false, "bare_ionisation_energy_eV": 9.01, "bare_electron_affinity_eV": 4.28}, "fit": "2 cells of Al₂TiO₅(010) on 6 of SnS₂(0001), with [100] along [11-20], in 69.8 Å² and 200 atoms; the film is strained by +2.1% and −1.3% in the plane and −0.4% along its normal", "values": {"valence_offset_eV": -1.57, "conduction_offset_eV": 0.87, "work_of_separation_J_per_m2": 0.31, "shortest_distance_across_A": 2.95, "interface_dipole_eV": 0.12, "alignment": "straddling (type I), with the lower conduction edge in SnS₂ and the higher valence edge in SnS₂"}, "standard_errors": {}, "definitions": {"valence_offset_eV": "The film's valence edge less the substrate's.", "conduction_offset_eV": "The film's conduction edge less the substrate's.", "work_of_separation_J_per_m2": "The energy to part the interface into two relaxed slabs, with the film still strained.", "shortest_distance_across_A": "The shortest distance between an atom of the substrate and one of the film.", "interface_dipole_eV": "How far joining raises the film's levels against the substrate's, from where a common vacuum level puts them."}, "search": ["the learned potential PET-MAD, with D3's dispersion, relaxed 32 placings, and has a work of separation of 0.33 J/m² for this one", "SnS₂ ends, before relaxing and in one cell of its face, in S, Sn at 1.5 Å, S at 2.9 Å", "Al₂TiO₅ ends, before relaxing and in one cell of its face, in O₂, Al₂ at 0.9 Å, TiO₂ at 1.3 Å, O₂ at 1.9 Å"], "other_endings": [], "bonding": "shortest distance across 2.95 Å (O–S, the film's atom first); contacts within 1.17 times their covalent radii and 0.7 Å of both atoms' shortest: none", "structure": {"cell_A": [[3.664, 0.0, 0.0], [0.0, 19.038, 0.0], [0.0, 0.0, 56.0]], "symbols": "S Sn S S Sn S S Sn S S Sn S S Sn S S Sn S S Sn S S Sn S S Sn S S Sn S S Sn S S Sn S S Sn S S Sn S S Sn S S Sn S S Sn S S Sn S S Sn S S Sn S S Sn S S Sn S S Sn S S Sn S O O Al Al Ti O O O O O O Ti Al Al O O O O Al Al Ti O O O O O O Ti Al Al O O O O Al Al Ti O O O O O O Ti Al Al O O O O Al Al Ti O O O O O O Ti Al Al O O O O Al Al Ti O O O O O O Ti Al Al O O O O Al Al Ti O O O O O O Ti Al Al O O O O Al Al Ti O O O O O O Ti Al Al O O O O Al Al Ti O O O O O O Ti Al Al O O", "substrate_atoms": 72, "positions_from_the_learned_potential_A": [[1.83, 1.06, 7.58], [0.0, 0.0, 9.04], [3.66, 2.12, 10.51], [1.83, 1.06, 13.5], [0.0, 0.0, 14.97], [0.0, 2.12, 16.43], [1.83, 1.06, 19.43], [0.0, 0.0, 20.9], [0.0, 2.12, 22.36], [1.84, 1.0, 25.22], [0.01, 19.03, 26.72], [0.0, 2.1, 28.08], [0.0, 4.23, 7.58], [1.83, 3.18, 9.04], [1.83, 5.29, 10.51], [3.66, 4.23, 13.5], [1.83, 3.17, 14.97], [1.83, 5.29, 16.43], [3.66, 4.23, 19.43], [1.83, 3.17, 20.9], [1.83, 5.29, 22.36], [0.01, 4.29, 25.26], [1.84, 3.14, 26.65], [1.84, 5.19, 28.25], [1.83, 7.41, 7.58], [0.0, 6.35, 9.04], [3.66, 8.46, 10.51], [1.83, 7.4, 13.5], [0.0, 6.35, 14.97], [0.0, 8.46, 16.43], [1.83, 7.4, 19.43], [0.0, 6.35, 20.9], [0.0, 8.46, 22.36], [1.84, 7.45, 25.45], [0.01, 6.31, 26.85], [0.0, 8.32, 28.43], [0.0, 10.58, 7.58], [1.83, 9.52, 9.04], [1.83, 11.64, 10.51], [3.66, 10.58, 13.5], [1.83, 9.52, 14.97], [1.83, 11.63, 16.43], [3.66, 10.58, 19.43], [1.83, 9.52, 20.9], [1.83, 11.63, 22.36], [0.01, 10.55, 25.56], [1.84, 9.5, 27.02], [1.84, 11.61, 28.45], [1.83, 13.75, 7.58], [0.0, 12.7, 9.04], [3.66, 14.81, 10.51], [1.83, 13.75, 13.5], [0.0, 12.69, 14.97], [0.0, 14.81, 16.43], [1.83, 13.75, 19.43], [0.0, 12.69, 20.9], [0.0, 14.81, 22.36], [1.84, 13.7, 25.52], [0.0, 12.67, 27.03], [0.0, 14.89, 28.38], [0.0, 16.93, 7.58], [1.83, 15.87, 9.04], [1.83, 17.98, 10.51], [3.66, 16.92, 13.5], [1.83, 15.87, 14.97], [1.83, 17.98, 16.43], [3.66, 16.92, 19.43], [1.83, 15.87, 20.9], [1.83, 17.98, 22.36], [0.0, 16.87, 25.35], [1.84, 15.88, 26.85], [1.84, 18.01, 28.24], [0.0, 5.42, 48.42], [0.0, 8.3, 48.42], [0.0, 0.17, 47.32], [0.0, 4.04, 47.32], [0.0, 6.86, 47.39], [1.83, 3.82, 47.13], [1.83, 0.39, 47.13], [0.0, 2.1, 46.73], [1.84, 6.86, 46.48], [0.0, 5.1, 45.83], [0.0, 8.62, 45.83], [1.84, 2.1, 45.91], [1.83, 8.59, 45.49], [1.83, 5.13, 45.49], [1.83, 3.38, 44.61], [1.84, 0.82, 44.62], [1.83, 5.61, 43.74], [1.84, 8.11, 43.74], [1.84, 0.27, 42.87], [1.84, 3.94, 42.87], [1.84, 6.86, 42.43], [0.0, 3.85, 42.45], [0.0, 0.35, 42.45], [1.84, 2.1, 42.0], [0.0, 6.86, 41.71], [1.84, 5.11, 41.27], [1.84, 8.61, 41.27], [0.0, 2.1, 41.28], [0.0, 8.7, 40.84], [0.0, 5.02, 40.84], [0.0, 3.36, 39.95], [0.0, 0.85, 39.95], [0.0, 5.61, 39.12], [0.0, 8.11, 39.12], [0.0, 0.27, 38.22], [0.0, 3.94, 38.22], [0.0, 6.86, 37.79], [1.84, 3.85, 37.8], [1.84, 0.35, 37.8], [0.0, 2.1, 37.35], [1.84, 6.86, 37.06], [0.0, 5.11, 36.62], [0.0, 8.61, 36.62], [1.84, 2.1, 36.63], [1.84, 8.7, 36.2], [1.84, 5.02, 36.2], [1.84, 3.36, 35.32], [1.83, 0.84, 35.32], [1.84, 5.59, 34.45], [1.83, 8.13, 34.44], [1.83, 0.36, 33.59], [1.83, 3.84, 33.59], [1.84, 6.86, 33.15], [0.0, 3.86, 33.23], [0.0, 0.34, 33.24], [1.84, 2.1, 32.6], [0.0, 6.85, 32.34], [1.83, 5.14, 31.94], [1.84, 8.57, 31.91], [0.0, 2.1, 31.73], [0.0, 8.78, 31.69], [0.0, 4.94, 31.73], [0.0, 3.52, 30.66], [0.0, 0.68, 30.66], [0.0, 14.94, 48.42], [0.0, 17.82, 48.42], [0.0, 9.69, 47.32], [0.0, 13.56, 47.32], [0.0, 16.38, 47.39], [1.83, 13.34, 47.13], [1.83, 9.91, 47.13], [0.0, 11.62, 46.73], [1.84, 16.38, 46.48], [0.0, 14.62, 45.83], [0.0, 18.14, 45.83], [1.84, 11.62, 45.91], [1.83, 18.11, 45.49], [1.83, 14.65, 45.49], [1.83, 12.89, 44.61], [1.84, 10.34, 44.62], [1.83, 15.13, 43.74], [1.84, 17.63, 43.74], [1.84, 9.78, 42.87], [1.84, 13.46, 42.87], [1.84, 16.38, 42.43], [0.0, 13.37, 42.45], [0.0, 9.87, 42.45], [1.84, 11.62, 42.0], [0.0, 16.38, 41.71], [1.84, 14.62, 41.27], [1.84, 18.13, 41.27], [0.0, 11.62, 41.28], [0.0, 18.21, 40.84], [0.0, 14.54, 40.84], [0.0, 12.87, 39.95], [0.0, 10.37, 39.95], [0.0, 15.13, 39.12], [0.0, 17.63, 39.12], [0.0, 9.78, 38.22], [0.0, 13.46, 38.22], [0.0, 16.38, 37.79], [1.84, 13.37, 37.8], [1.84, 9.87, 37.8], [0.0, 11.62, 37.35], [1.84, 16.38, 37.06], [0.0, 14.62, 36.62], [0.0, 18.13, 36.62], [1.84, 11.62, 36.63], [1.84, 18.21, 36.2], [1.84, 14.54, 36.2], [1.83, 12.88, 35.32], [1.83, 10.36, 35.32], [1.83, 15.11, 34.44], [1.83, 17.65, 34.45], [1.83, 9.87, 33.58], [1.83, 13.37, 33.59], [1.84, 16.38, 33.15], [0.0, 13.4, 33.22], [0.0, 9.84, 33.22], [1.84, 11.62, 32.63], [0.0, 16.39, 32.34], [1.83, 14.67, 31.91], [1.84, 18.1, 31.94], [0.0, 11.62, 31.76], [0.0, 18.3, 31.74], [0.0, 14.46, 31.71], [0.0, 13.02, 30.67], [0.0, 10.23, 30.66]], "relaxed_positions_A": [[1.83, 1.06, 7.58], [0.0, 0.0, 9.04], [3.66, 2.12, 10.51], [1.83, 1.06, 13.5], [0.0, 0.0, 14.97], [0.0, 2.12, 16.43], [1.83, 1.06, 19.43], [0.0, 0.0, 20.9], [0.0, 2.12, 22.36], [1.84, 1.0, 25.21], [0.0, 19.04, 26.71], [0.01, 2.11, 28.09], [0.0, 4.23, 7.58], [1.83, 3.18, 9.04], [1.83, 5.29, 10.51], [3.66, 4.23, 13.5], [1.83, 3.17, 14.97], [1.83, 5.29, 16.43], [3.66, 4.23, 19.43], [1.83, 3.17, 20.9], [1.83, 5.29, 22.36], [0.01, 4.28, 25.25], [1.84, 3.14, 26.65], [1.84, 5.2, 28.24], [1.83, 7.41, 7.58], [0.0, 6.35, 9.04], [3.66, 8.46, 10.51], [1.83, 7.4, 13.5], [0.0, 6.35, 14.97], [0.0, 8.46, 16.43], [1.83, 7.4, 19.43], [0.0, 6.35, 20.9], [0.0, 8.46, 22.36], [1.84, 7.46, 25.44], [0.01, 6.31, 26.82], [0.0, 8.32, 28.42], [0.0, 10.58, 7.58], [1.83, 9.52, 9.04], [1.83, 11.64, 10.51], [3.66, 10.58, 13.5], [1.83, 9.52, 14.97], [1.83, 11.63, 16.43], [3.66, 10.58, 19.43], [1.83, 9.52, 20.9], [1.83, 11.63, 22.36], [0.0, 10.55, 25.56], [1.84, 9.5, 27.01], [1.84, 11.61, 28.47], [1.83, 13.75, 7.58], [0.0, 12.7, 9.04], [3.66, 14.81, 10.51], [1.83, 13.75, 13.5], [0.0, 12.69, 14.97], [0.0, 14.81, 16.43], [1.83, 13.75, 19.43], [0.0, 12.69, 20.9], [0.0, 14.81, 22.36], [1.84, 13.7, 25.54], [0.0, 12.67, 27.04], [0.0, 14.91, 28.39], [0.0, 16.93, 7.58], [1.83, 15.87, 9.04], [1.83, 17.98, 10.51], [3.66, 16.92, 13.5], [1.83, 15.87, 14.97], [1.83, 17.98, 16.43], [3.66, 16.92, 19.43], [1.83, 15.87, 20.9], [1.83, 17.98, 22.36], [0.0, 16.87, 25.35], [1.84, 15.88, 26.86], [1.84, 18.02, 28.24], [0.0, 5.42, 48.43], [0.0, 8.3, 48.44], [0.0, 0.17, 47.34], [0.0, 4.04, 47.34], [0.0, 6.86, 47.41], [1.83, 3.82, 47.14], [1.83, 0.39, 47.14], [0.0, 2.1, 46.74], [1.83, 6.86, 46.5], [0.0, 5.1, 45.85], [0.0, 8.62, 45.85], [1.83, 2.1, 45.92], [1.83, 8.59, 45.5], [1.83, 5.13, 45.5], [1.83, 3.38, 44.63], [1.83, 0.83, 44.63], [1.83, 5.61, 43.76], [1.83, 8.11, 43.76], [1.83, 0.27, 42.88], [1.83, 3.94, 42.88], [1.83, 6.86, 42.45], [0.0, 3.85, 42.46], [0.0, 0.35, 42.46], [1.83, 2.1, 42.02], [0.0, 6.86, 41.73], [1.83, 5.11, 41.28], [1.83, 8.61, 41.28], [0.0, 2.1, 41.29], [0.0, 8.7, 40.86], [0.0, 5.03, 40.86], [0.0, 3.36, 39.96], [0.0, 0.85, 39.96], [0.0, 5.61, 39.14], [0.0, 8.12, 39.13], [0.0, 0.27, 38.24], [0.0, 3.94, 38.24], [0.0, 6.86, 37.8], [1.83, 3.85, 37.82], [1.83, 0.35, 37.81], [0.0, 2.1, 37.37], [1.83, 6.86, 37.08], [0.0, 5.11, 36.64], [0.0, 8.61, 36.63], [1.83, 2.1, 36.65], [1.83, 8.7, 36.21], [1.84, 5.03, 36.21], [1.84, 3.36, 35.33], [1.83, 0.85, 35.33], [1.83, 5.59, 34.47], [1.83, 8.13, 34.46], [1.83, 0.35, 33.6], [1.84, 3.85, 33.6], [1.83, 6.86, 33.16], [0.0, 3.87, 33.25], [0.0, 0.33, 33.24], [1.83, 2.1, 32.63], [0.0, 6.85, 32.36], [1.83, 5.14, 31.96], [1.84, 8.57, 31.93], [0.0, 2.1, 31.73], [0.0, 8.78, 31.71], [0.0, 4.93, 31.75], [0.0, 3.52, 30.68], [0.0, 0.68, 30.68], [0.0, 14.94, 48.43], [0.0, 17.82, 48.44], [0.0, 9.69, 47.34], [0.0, 13.56, 47.34], [0.0, 16.38, 47.41], [1.83, 13.34, 47.14], [1.83, 9.91, 47.14], [0.0, 11.62, 46.74], [1.83, 16.38, 46.5], [0.0, 14.62, 45.85], [0.0, 18.14, 45.85], [1.83, 11.62, 45.92], [1.83, 18.11, 45.5], [1.83, 14.65, 45.5], [1.83, 12.9, 44.63], [1.83, 10.34, 44.63], [1.83, 15.13, 43.76], [1.83, 17.63, 43.76], [1.83, 9.79, 42.88], [1.83, 13.46, 42.88], [1.83, 16.38, 42.45], [0.0, 13.37, 42.46], [0.0, 9.87, 42.46], [1.83, 11.62, 42.02], [0.0, 16.38, 41.73], [1.83, 14.63, 41.28], [1.83, 18.13, 41.28], [0.0, 11.62, 41.29], [0.0, 18.22, 40.86], [0.0, 14.54, 40.86], [0.0, 12.88, 39.96], [0.0, 10.37, 39.96], [0.0, 15.13, 39.14], [0.0, 17.64, 39.13], [0.0, 9.79, 38.24], [0.0, 13.46, 38.24], [0.0, 16.38, 37.8], [1.83, 13.37, 37.82], [1.83, 9.87, 37.81], [0.0, 11.62, 37.37], [1.83, 16.38, 37.08], [0.0, 14.63, 36.64], [0.0, 18.13, 36.63], [1.83, 11.62, 36.65], [1.83, 18.22, 36.21], [1.84, 14.54, 36.21], [1.84, 12.88, 35.33], [1.83, 10.36, 35.33], [1.84, 15.11, 34.46], [1.83, 17.65, 34.47], [1.83, 9.86, 33.6], [1.84, 13.38, 33.6], [1.83, 16.38, 33.16], [0.0, 13.41, 33.23], [0.0, 9.83, 33.23], [1.84, 11.62, 32.65], [0.0, 16.39, 32.36], [1.83, 14.67, 31.93], [1.83, 18.1, 31.96], [0.0, 11.62, 31.76], [0.0, 18.31, 31.74], [0.0, 14.46, 31.71], [0.0, 13.02, 30.68], [0.0, 10.23, 30.68]], "largest_force_eV_per_A": 0.02}, "run_times": ["structure search with the learned potential PET-MAD and D3 (200 atoms): 457 s on 16 vCPUs (AMD EPYC).", "r²SCAN+rVV10 potentials and edges of a bulk crystal in our DFT code, 2 runs (3 to 16 atoms): 4 to 7 s each on 16 vCPUs (AMD EPYC).", "HSE06 band edges of a bulk crystal in our DFT code, 2 runs (3 to 16 atoms): 7 to 11 s each on 16 vCPUs (AMD EPYC, Intel Xeon).", "r²SCAN+rVV10 relaxation of a slab in our DFT code, 3 runs (72 to 200 atoms): 26 to 513 s each on 16 vCPUs (AMD EPYC).", "r²SCAN+rVV10 single point of a slab in our DFT code, 3 runs (72 to 200 atoms): 77 to 269 s each on 16 vCPUs (AMD EPYC, Intel Xeon)."]}